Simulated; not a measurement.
{"series": "The (010) films of NiSi (MnP type), with F on the upper face", "what_changes": "the thickness", "about": "These values are gathered from the members' own records, and the series may have further members that aren't given here. A pair of members is compared in the methods that have both. The methods disagree on it if two put it in opposite orders, each by more than any stated margin, and it's otherwise too close to tell if one is within that margin. Signs are counted likewise. A percentage is null where the mean size is within the margin. Agreement between methods doesn't show that they're right.", "quantities": [{"quantity": "the ballistic conductance per area along [100], in 1/(fΩ m²)", "methods_and_checks": ["Plane-wave DFT in VASP, for perfect, free-standing cuts through the crystal, relaxed in r²SCAN, and scaled to each other method's lattice. The cover has one atom in each repeat of the bare film, or 3.5 per nm². It's perfectly ordered, so it changes the bands but scatters nothing. Its atoms lie 5.1 Å apart, in rows that are 5.6 Å apart and run at 0° to [100] and 90° to [001]. Sizes are nominal. The ballistic conductance counts the open channels at 300 K, and isn't a resistivity. It hasn't been checked against measurements."], "members": [{"member": "0.67 nm, of Ni8FSi8", "r²SCAN": 0.522, "PBEsol": 0.537, "RPBE": 0.529}, {"member": "1.17 nm, of Ni14FSi14", "r²SCAN": 0.52, "PBEsol": 0.523, "RPBE": 0.5}, {"member": "1.84 nm, of Ni22FSi22", "r²SCAN": 0.539, "PBEsol": 0.541, "RPBE": 0.511}, {"member": "3.00 nm, of Ni36FSi36", "r²SCAN": 0.543, "PBEsol": 0.545, "RPBE": 0.52}], "agreement": {"margin": 0.02, "all methods": {"on_each_member's_sign": {"agree": 4, "disagree": 0}, "on_each_pair's_order": {"agree": 0, "disagree": 0, "too_close_to_tell": 6}}, "PBEsol against r²SCAN": {"on_each_member's_sign": {"agree": 4, "disagree": 0}, "on_each_pair's_order": {"agree": 1, "disagree": 0, "too_close_to_tell": 5}, "mean_difference": 0.0055, "mean_absolute_difference_as_percent_of_the_mean_size": 1.0, "mean_absolute_difference_in_changes_between_members_as_percent_of_their_mean_size": null}, "RPBE against r²SCAN": {"on_each_member's_sign": {"agree": 4, "disagree": 0}, "on_each_pair's_order": {"agree": 0, "disagree": 0, "too_close_to_tell": 6}, "mean_difference": -0.016, "mean_absolute_difference_as_percent_of_the_mean_size": 3.7, "mean_absolute_difference_in_changes_between_members_as_percent_of_their_mean_size": null}}}, {"quantity": "the ballistic conductance per area along [001], in 1/(fΩ m²)", "methods_and_checks": ["Plane-wave DFT in VASP, for perfect, free-standing cuts through the crystal, relaxed in r²SCAN, and scaled to each other method's lattice. The cover has one atom in each repeat of the bare film, or 3.5 per nm². It's perfectly ordered, so it changes the bands but scatters nothing. Its atoms lie 5.1 Å apart, in rows that are 5.6 Å apart and run at 0° to [100] and 90° to [001]. Sizes are nominal. The ballistic conductance counts the open channels at 300 K, and isn't a resistivity. It hasn't been checked against measurements."], "members": [{"member": "0.67 nm, of Ni8FSi8", "r²SCAN": 0.373, "PBEsol": 0.378, "RPBE": 0.343}, {"member": "1.17 nm, of Ni14FSi14", "r²SCAN": 0.405, "PBEsol": 0.415, "RPBE": 0.401}, {"member": "1.84 nm, of Ni22FSi22", "r²SCAN": 0.368, "PBEsol": 0.37, "RPBE": 0.356}, {"member": "3.00 nm, of Ni36FSi36", "r²SCAN": 0.375, "PBEsol": 0.381, "RPBE": 0.357}], "agreement": {"margin": 0.02, "all methods": {"on_each_member's_sign": {"agree": 4, "disagree": 0}, "on_each_pair's_order": {"agree": 3, "disagree": 0, "too_close_to_tell": 3}}, "PBEsol against r²SCAN": {"on_each_member's_sign": {"agree": 4, "disagree": 0}, "on_each_pair's_order": {"agree": 3, "disagree": 0, "too_close_to_tell": 3}, "mean_difference": 0.00575, "mean_absolute_difference_as_percent_of_the_mean_size": 1.5, "mean_absolute_difference_in_changes_between_members_as_percent_of_their_mean_size": null}, "RPBE against r²SCAN": {"on_each_member's_sign": {"agree": 4, "disagree": 0}, "on_each_pair's_order": {"agree": 3, "disagree": 0, "too_close_to_tell": 3}, "mean_difference": -0.016, "mean_absolute_difference_as_percent_of_the_mean_size": 4.2, "mean_absolute_difference_in_changes_between_members_as_percent_of_their_mean_size": null}}}, {"quantity": "the adsorption energy over half a molecule, in eV", "methods_and_checks": ["Plane-wave DFT in VASP, for perfect, free-standing cuts through the crystal, relaxed in r²SCAN, and scaled to each other method's lattice. The cover has one atom in each repeat of the bare film, or 3.5 per nm². It's perfectly ordered, so it changes the bands but scatters nothing. Its atoms lie 5.1 Å apart, in rows that are 5.6 Å apart and run at 0° to [100] and 90° to [001]. Sizes are nominal. The ballistic conductance counts the open channels at 300 K, and isn't a resistivity. It hasn't been checked against measurements."], "members": [{"member": "0.67 nm, of Ni8FSi8", "r²SCAN": -4.46, "PBEsol": -4.21, "RPBE": -4.04}, {"member": "1.17 nm, of Ni14FSi14", "r²SCAN": -4.46, "PBEsol": -4.22, "RPBE": -4.04}, {"member": "1.84 nm, of Ni22FSi22", "r²SCAN": -4.46, "PBEsol": -4.22, "RPBE": -4.04}, {"member": "3.00 nm, of Ni36FSi36", "r²SCAN": -4.46, "PBEsol": -4.21, "RPBE": -4.04}], "agreement": {"margin": 0.03, "all methods": {"on_each_member's_sign": {"agree": 4, "disagree": 0}, "on_each_pair's_order": {"agree": 0, "disagree": 0, "too_close_to_tell": 6}}, "PBEsol against r²SCAN": {"on_each_member's_sign": {"agree": 4, "disagree": 0}, "on_each_pair's_order": {"agree": 0, "disagree": 0, "too_close_to_tell": 6}, "mean_difference": 0.245, "mean_absolute_difference_as_percent_of_the_mean_size": 5.5, "mean_absolute_difference_in_changes_between_members_as_percent_of_their_mean_size": null}, "RPBE against r²SCAN": {"on_each_member's_sign": {"agree": 4, "disagree": 0}, "on_each_pair's_order": {"agree": 0, "disagree": 0, "too_close_to_tell": 6}, "mean_difference": 0.42, "mean_absolute_difference_as_percent_of_the_mean_size": 9.4, "mean_absolute_difference_in_changes_between_members_as_percent_of_their_mean_size": null}}}]}